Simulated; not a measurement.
{"property": "nucleation of a metal on a surface: a small cluster, flat against heaped", "metal": "Ni", "atoms": 5, "substrate": "bare GaN(10-10)", "series": ["Ni clusters on bare GaN(10-10), by the number of atoms", "Clusters of 5 atoms on bare GaN(10-10), by the metal", "Clusters of 5 Ni atoms, by the substrate"], "slab": "The slab was cut from the bulk crystal, with 4 bilayers and a bare, relaxed back. The lowest 2 are held. Its cell has 96 atoms.", "method": "Plane-wave PAW DFT, with a dipole correction, a 2×2 k-mesh and 0.03 eV of Gaussian smearing, from which the energies are extrapolated to none. r²SCAN+rVV10 (cutoff 510 eV) chose the structures. PBEsol (510 eV) and rev-vdW-DF2 (510 eV) relaxed those again wherever they give a value, with no wider search. All are on r²SCAN+rVV10's lattice. In the DFT code each final energy had a search for lower electronic states with collinear spins, which doesn't try every magnetic order. There is no spin–orbit, zero-point or thermal term, and no vibrations were calculated. The free atom is in each method's lowest state, which needn't be the real atom's.", "search": "The learned potentials PET-MAD-S v1.6.0 and PET-OMat-S v1.0.0 (with D3) and a third one relaxed 470 random, grown and altered starts, and any that split or came within 4.3 Å of its periodic image was dropped. r²SCAN+rVV10 at 450 eV on a 1×1 k-mesh shifted off Γ began to relax 24 of their low structures, and went on with 7, of which 2 had the full settings. A potential also chose some of the relaxations' steps, but every structure here ends on DFT's own forces (at most 0.06 eV/Å, or 0.08 in the other relaxed methods).", "definitions": "A cluster is heaped if an atom sits on top of others, or stands over 1.2 Å above one and clearly further from the slab, so an upright one counts. Any other is called flat, and can be tilted, puckered or even three-dimensional. Either may be a saddle. One under which a bond of the slab has parted counts apart, as reacted. Reactions, alloying and defects weren't searched for. But for their difference, the energies are of the lower of flat and heaped, and a positive binding is a gain.", "known_errors": "This method missed our own marks against measurements. In r²SCAN+rVV10, dimers' binding on metals had a median error of 47% (0.09 eV; always guessing the measured median gives 34%), too strong in 6 of 14, with the right sign in 10 of 11 changes over 0.1 eV. Lone atoms' binding, nearly all on metals, had a median error of 26% (0.53 eV; always guessing the measured median gives 15%), too strong in 21 of 26, with the right sign in 48 of 62 changes over 0.1 eV. Whether the flat cluster of six is the lower gave the observed wetting in 50 of 59 pairs, and wrongly said 'wets' in 9 and 'does not wet' in 0, while guessing that metals alone are wetted gets 50. No nitride, silica or passivated face was among these. A search of twice the effort from another seed, on 25 random pairs of this sort, ended over 0.1 eV lower for 8 of 129 structures and as much higher for 1 (by at most 1.2 eV, or 11% of that one's binding against free atoms). It found 6 forms that the first hadn't, and missed 3. With a denser mesh (and a metal one layer thicker) or a wider sheet, the binding per atom of 12 clusters of four against free atoms moved by at most 0.09 eV (2%). Heaped less flat moved by at most 0.11 eV (10% of its mean size), but for one case whose new search missed the lowest heap, by 2.0 eV.", "doubts": ["Some of these results are doubtful; see the notes after them."], "energies_eV": {"heaped less flat, for the whole cluster (positive if flat is lower)": {"r²SCAN+rVV10": 0.49, "PBEsol": 0.01, "rev-vdW-DF2": 0.17}, "binding per atom, against lone adatoms": {"r²SCAN+rVV10": 0.92, "PBEsol": 0.9, "rev-vdW-DF2": 0.75}, "binding of the last atom, against a lone adatom": {"r²SCAN+rVV10": 1.29, "PBEsol": 1.2, "rev-vdW-DF2": 1.15}, "energy per atom over the bulk metal": {"r²SCAN+rVV10": 1.14, "PBEsol": 1.29, "rev-vdW-DF2": 1.1}, "binding per atom, against free atoms": {"r²SCAN+rVV10": 3.7, "PBEsol": 4.17, "rev-vdW-DF2": 3.78}, "binding against two clusters, of 3 and 2 atoms": {"r²SCAN+rVV10": 1.04, "PBEsol": 1.16, "rev-vdW-DF2": 1.03}}, "agreement_on_the_sign": {"heaped less flat, for the whole cluster (positive if flat is lower)": "too close to tell, as a value is within 0.05 eV of zero", "binding per atom, against lone adatoms": "all 3 methods agree"}, "structures_in_r²SCAN+rVV10": {"surface_cell_ang": [[10.85, 0.0], [-4.94, 9.09]], "flat": {"shape": "planar", "raised_atoms": 0, "distances_between_neighbours_ang": [2.29, 2.35, 2.41, 2.45, 2.45, 3.2], "each_atom's_nearest_in_the_slab_ang": ["N 1.85", "Ga 2.41, Ga 2.41", "N 1.91", "N 1.91", "N 1.89"], "heights_over_the_clean_slab's_highest_atom_but_H_ang": [1.69, 1.95, 1.49, 1.53, 1.5], "largest_move_of_a_slab_atom_but_H_ang": 0.49, "bader_charge_e": 0.76, "atoms'_Hirshfeld_moments_muB": [1.0, -0.5, 1.1, 1.1, 1.2], "moment_of_the_cell_muB": 4.0, "highest_filled_and_lowest_empty_level_on_the_mesh_from_the_vacuum_eV": [-4.6, -3.89], "binding_within_the_cluster_lifted_off_and_frozen_eV": 8.11, "binding_of_that_frozen_cluster_to_the_slab_eV": 10.42, "distance_to_its_periodic_image_ang": 5.3, "atoms_from_its_middle_ang": ["Ni -1.85 1.33 0.06", "Ni 0.02 -0.22 0.32", "Ni 0.00 -2.58 -0.14", "Ni 2.07 -1.48 -0.10", "Ni -0.25 2.95 -0.13"], "nearest_slab_atoms_ang": ["N -2.22 0.69 -1.64", "N 0.54 2.21 -1.68", "N 0.21 -3.82 -1.57", "N 2.99 -2.37 -1.53", "Ga -1.24 -1.01 -1.57", "Ga 1.40 0.46 -1.54", "Ga -1.03 4.98 -1.44", "Ga 1.33 -2.51 -2.55", "Ga -1.16 2.01 -2.57", "N 0.39 -0.82 -2.66", "Ga 1.64 3.55 -2.47", "Ga 4.10 -1.03 -2.41", "Ga -1.53 -4.04 -2.44", "N -2.11 3.73 -2.56", "Ga -3.97 0.48 -2.42", "N -2.41 -2.31 -2.49", "N 3.14 0.67 -2.48"]}, "heaped": {"shape": "three-dimensional", "raised_atoms": 1, "distances_between_neighbours_ang": [2.25, 2.32, 2.33, 2.33, 2.35, 2.35, 2.83, 2.83], "each_atom's_nearest_in_the_slab_ang": ["Ga 3.60", "N 1.99", "N 1.98, Ga 2.25", "N 1.98, Ga 2.25", "N 1.99"], "heights_over_the_clean_slab's_highest_atom_but_H_ang": [3.1, 1.49, 1.81, 1.81, 1.49], "largest_move_of_a_slab_atom_but_H_ang": 0.3, "bader_charge_e": 0.57, "atoms'_Hirshfeld_moments_muB": [-0.6, -0.7, 1.0, 1.0, -0.7], "moment_of_the_cell_muB": 0.0, "highest_filled_and_lowest_empty_level_on_the_mesh_from_the_vacuum_eV": [-4.14, -3.78], "binding_within_the_cluster_lifted_off_and_frozen_eV": 9.91, "binding_of_that_frozen_cluster_to_the_slab_eV": 8.13, "distance_to_its_periodic_image_ang": 7.5, "atoms_from_its_middle_ang": ["Ni 0.08 -0.14 1.16", "Ni 1.67 -0.65 -0.45", "Ni 0.30 1.81 -0.13", "Ni -1.68 0.73 -0.13", "Ni -0.37 -1.75 -0.45"], "nearest_slab_atoms_ang": ["N 0.28 2.78 -1.85", "N -2.49 1.28 -1.85", "N 2.70 -1.64 -1.84", "N -0.10 -3.15 -1.84", "Ga 1.21 1.04 -2.04", "Ga -1.54 -0.45 -2.04", "Ga 1.01 -1.87 -2.82", "N 0.11 -0.20 -3.04", "Ga -1.41 2.59 -2.71", "Ga 3.86 -0.36 -2.76", "Ga -1.80 -3.44 -2.76", "N 2.94 1.32 -2.89", "N -2.71 -1.74 -2.89"]}}, "lone_adatom": {"binding_against_the_free_atom_eV": {"r²SCAN+rVV10": 2.78, "PBEsol": 3.27, "rev-vdW-DF2": 3.03}, "in_r²SCAN+rVV10": {"each_atom's_nearest_in_the_slab_ang": ["N 1.84"], "heights_over_the_clean_slab's_highest_atom_but_H_ang": [1.44], "largest_move_of_a_slab_atom_but_H_ang": 0.36, "bader_charge_e": 0.22, "atoms'_Hirshfeld_moments_muB": [0.3], "moment_of_the_cell_muB": 0.0, "highest_filled_and_lowest_empty_level_on_the_mesh_from_the_vacuum_eV": [-4.66, -3.92]}}, "free_atom's_unpaired_electrons": {"r²SCAN+rVV10": 2.0, "PBEsol": 2.0, "rev-vdW-DF2": 2.0, "HSE06+D3(BJ)": 2.0}, "bulk_metal_cohesive_energy_eV": {"r²SCAN+rVV10": 4.85, "PBEsol": 5.46, "rev-vdW-DF2": 4.88}, "clean_slab_in_r²SCAN+rVV10": {"band_edges_from_the_vacuum_on_a_2x2_mesh_through_Gamma_eV": [-5.87, -3.91]}, "other_runs": "Those of the lone adatom, the clean slab and the other references are in this pair's record of two atoms, and each smaller cluster's in its own.", "notes_on_the_results": {"doubts": ["The program questioned the state or energy of the heaped cluster in r²SCAN+rVV10 (unconfirmed_state) and the free atom in rev-vdW-DF2 (unconfirmed_state)."]}, "run_times": ["relaxations with a learned potential, and not DFT, 5 runs (101 atoms): 1 to 17 s each on one shared H100.", "search for a cluster's structures on the learned potential PET-MAD-S v1.6.0 (101 atoms): 451 s on 8 vCPUs (AMD EPYC).", "search for a cluster's structures on the learned potential PET-OMat-S v1.0.0 (101 atoms): 432 s on 8 vCPUs (AMD EPYC).", "r²SCAN+rVV10 points of a first look at a cluster, in the DFT code, 11 runs (101 atoms): 196 to 378 s each on 8 vCPUs (AMD EPYC 9755).", "r²SCAN+rVV10 points of a first look at a cluster (first steps chosen on PET-MAD-S v1.6.0, corrected to them), in the DFT code, 6 runs (101 atoms): 279 to 401 s each on 8 vCPUs (AMD EPYC 9755).", "r²SCAN+rVV10 points of a first look at a cluster (first steps chosen on PET-OMat-S v1.0.0, corrected to them), in the DFT code, 7 runs (101 atoms): 224 to 411 s each on 8 vCPUs (AMD EPYC 9755, Intel Xeon).", "r²SCAN+rVV10 points that relax a cluster (first steps chosen on PET-OMat-S v1.0.0, corrected to them), in the DFT code (101 atoms): 123 s on 8 vCPUs (AMD EPYC 9755).", "r²SCAN+rVV10 points that relax a cluster (first steps chosen on PET-MAD-S v1.6.0, corrected to them), in the DFT code, 3 runs (101 atoms): 181 to 553 s each on 8 vCPUs (AMD EPYC 9755).", "r²SCAN+rVV10 points that relax a cluster, in the DFT code, 3 runs (101 atoms): 165 to 304 s each on 8 vCPUs (AMD EPYC 9755, Intel Xeon).", "r²SCAN+rVV10 points that relax a cluster, with the search for lower states (first steps chosen on PET-OMat-S v1.0.0, corrected to them), in the DFT code (101 atoms): 691 s on 16 vCPUs (AMD EPYC).", "r²SCAN+rVV10 points that relax a cluster, with the search for lower states (first steps chosen on PET-MAD-S v1.6.0, corrected to them), in the DFT code (101 atoms): 1,883 s on 16 vCPUs (AMD EPYC).", "PBEsol points that relax a cluster, with the search for lower states (first steps chosen on PET-OMat-S v1.0.0, corrected to them), in the DFT code (101 atoms): 3,446 s on 16 vCPUs (Intel Xeon).", "rev-vdW-DF2 points that relax a cluster, with the search for lower states (first steps chosen on PET-OMat-S v1.0.0, corrected to them), in the DFT code (101 atoms): 1,499 s on 16 vCPUs (Intel Xeon).", "r²SCAN+rVV10 single points of a cluster lifted off its slab, with the search for lower states, in the DFT code, 2 runs (5 atoms): 830 to 1,245 s each on 8 vCPUs (AMD EPYC 9755).", "PBEsol points that relax a cluster, with the search for lower states (first steps chosen on PET-MAD-S v1.6.0, corrected to them), in the DFT code (101 atoms): 362 s on 16 vCPUs (AMD EPYC).", "rev-vdW-DF2 points that relax a cluster, with the search for lower states (first steps chosen on PET-MAD-S v1.6.0, corrected to them), in the DFT code (101 atoms): 547 s on 16 vCPUs (Intel Xeon)."]}